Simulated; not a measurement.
{"formula": "Fr2AsCl5", "space_group": "I4mm", "property": "Bader charges", "method": {"name": "r²SCAN+rVV10, with Bader's analysis of the density", "program": "our DFT code", "known_error": "In our tests on over 100 crystals, our DFT code's and VASP's mean charges of an element differed by 0.01 e in the median, and by about 0.3 e at most, in perchlorates, where our DFT code's match a calculation with all the electrons."}, "notes": ["Sites are numbered by element in the order of the structure's list, and are given only where an element's atoms differ by 0.05 e or more.", "A Bader charge is not an oxidation state: in a salt it's usually smaller, and in an alloy it also counts how the atoms share the space.", "Our own script averages the atoms' charges, and gives any maximum of the density on a bond between two like atoms of a non-metal or metalloid to those atoms.", "The values leave out spin–orbit coupling.", "The remaining notes are on the crystal's structure and ground state.", "Nearly all the compounds of Fr from which the hull is built are copies of like elements' compounds, so a missing competing phase is likelier than usual.", "The gap of a halide in r²SCAN+rVV10 is typically 25 to 35% too narrow, by our tests."], "structure": {"cell": {"a": 7.686, "c": 9.461}, "sites": [["Fr", "4b", 0, 0.5, 0], ["As", "2a", 0, 0, 0.2427], ["Cl", "2a", 0, 0, 0.0088], ["Cl", "8c", 0.2301, 0.2301, 0.2499]], "relaxed_in": "r²SCAN+rVV10", "starting_structure": "a guess, made by putting other elements into another crystal's structure, with its cell estimated from like compounds, by learned potentials and a fit to DFT's volumes"}, "values": {"mean_charges_e": {"Fr": 0.89, "As": 1.33, "Cl": -0.62}, "charges_of_unlike_sites_e": {"Cl1": -0.49, "Cl2": -0.65}, "mean_basin_volumes_Å3": {"Fr": 41.2, "As": 17.1, "Cl": 32.5}}, "ground_state": {"method": "r²SCAN+rVV10", "program": "our DFT code", "energy_above_hull_meV_per_atom": 40, "magnetic_order": "none"}, "notes_on_the_results": {"notes": ["The basins leave out 6% of the cell, where the density is under 0.001 electrons per bohr³."]}, "run_times": {"this_property": ["Our DFT code, r²SCAN+rVV10 single point with Bader charges (8 atoms, 5×5×5 k-mesh): 39 s on 4 vCPUs (Intel Xeon)."]}}